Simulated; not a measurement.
{"reaction": "Ru(dmpd)2 + CH3OH → Ru(CH3O)(dmpd) + Hdmpd", "what": "Protolysis in the gas: the CH3O of CH3OH takes the place of dmpd on Ru, and that leaves with its H.", "abbreviations": {"dmpd": "2,4-dimethylpentadienyl, C7H11", "Hdmpd": "2,4-dimethyl-1,3-pentadiene, C7H12"}, "about": "One reaction of two uncharged molecules in the gas. The first is a precursor for atomic layer or chemical vapour deposition, a fragment of one or the product of its earlier exchanges, and the other a co-reactant, etchant, by-product or radical that it may meet. Such reactions run where doses overlap, and are only analogues of those on a surface. The reaction was listed by rule, so the same pair may react faster in another way, and its molecules may never have been made. Each is taken as a monomer, though some, such as BH3 and many of Al's, dimerise. Formulas show which atoms are joined, and no multiple bonds.", "method": {"program": "PySCF 2.15.1, in Gaussian basis sets with density fitting. Elements beyond Kr have scalar-relativistic core potentials, and lighter ones no relativity.", "search": "The learned potential OrbMol-v2 searched each molecule's shapes, conformers and spins. It sought the path from random guesses with the bonds half made, and by drawing the free molecules together, and followed each saddle down on both sides. Isomers of one complex are taken to interconvert freely.", "structures": "The lowest few forms of each molecule and the lowest path's saddles were relaxed in ωB97X-D3(BJ), in def2-TZVP with def2-SVP on C and H. So were that path's intermediates, and the reactants' complex and the deepest one where the potential binds them by over 34 kJ/mol, in one whole spin. That functional also gave the harmonic vibrations (by finite differences), the dipoles, the Mayer bond orders and the Hirshfeld charges, whose free atoms are spherical, spin-restricted Hartree–Fock ones.", "energies": "Single points on those structures in def2-TZVPD, with no counterpoise correction. ωB97M-V is the main method, and each molecule has the spin that is lowest in it. Open shells are unrestricted, and so is a singlet saddle, pair's complex or molecule with a partly filled d shell, where ωB97X-D3(BJ) finds that lower. Those states were tested for stability only in that functional, from which the others start. The d⁰ molecules of Cr, Ru and Os were tested too, unless a doubt says otherwise, but are taken as open shells only where all four functionals prefer that by 8 kJ/mol or more, since exact exchange favours it. Other singlet molecules are restricted and untested. r²SCAN has no exact exchange, and usually puts barriers too low. Spin–orbit coupling is left out, but for the levels of free O, OH and halogen atoms, which are from separate first-order PBE0 runs in our DFT code.", "thermal_terms": "Ideal gases at 1 bar, of rigid rotors with unscaled harmonic vibrations, each in one conformer. The entropy of modes under about 100 cm⁻¹ is damped by Grimme's formula. All the methods share these terms.", "rates": "Transition-state theory from the free reactants over each saddle, with Eckart's tunnelling. That is in series with their meeting, as hard spheres 5 Å across, and with the products' parting, by detailed balance with such a meeting (or for a single product, with its falling apart at kT/h). They're forward rates, in the limit of high pressure, with any complex in a steady state. An error of 10 kJ/mol changes one eightfold at 300 °C. The shared entropies' error can be tenfold too, and isn't in the spread."}, "known_errors": ["Against measurements on small molecules, ωB97M-V missed three of our five marks. Its reaction enthalpies are off by 7 kJ/mol on average (8%) in 27 cases with no transition metal, which passed, and by 20 (24%) in 14 with one, which missed. Its 16 rates of abstraction are off threefold on average, which passed. Its 12 other rates are off twentyfold, and their changes between like cases by 106%, which missed. The worst are its only two of transition metals: Ti(NMe2)4 with NH3 is ten million times too slow, for no known reason, and Fe(CO)4 with H2, which changes spin, 20,000 times too fast. Its 20 activation energies are off by 7 kJ/mol (42%), which missed. In that order CCSD(T), which lacks that Ti case, is off by 6%, 16%, elevenfold, eightfold and 21%. Four more cases have no calculated rate. Nearly all the rates are of silanes and germanes, and none is of Mo, W, Ru, Rh or Ir, nor of an exchange between centres, a silylation, an addition to an oxo or a transfer of O.", "In 47 random cases with a rate, most of them small, a separate search from other random starts gave one over ten times higher in 1 (2%), by 300,000 times, and over ten times lower in 2.", "DFT refines only the potential's lowest saddle for a stage, unless that fails. "], "molecules": {"Ru(dmpd)2": {"spin": "singlet", "reacting_bonds": ["Ru–C 2.15 Å, order 0.51; summed over that group's 5 donor atoms, 2.79"], "charges_e": ["Ru +0.38"], "dipole_D": 2.13, "symmetry_number": 2}, "CH3OH": {"spin": "singlet", "reacting_bonds": ["H–O 0.96 Å, order 0.98"], "dipole_D": 1.78, "symmetry_number": 1}, "Ru(CH3O)(dmpd)": {"spin": "singlet", "reacting_bonds": ["Ru–O 1.87 Å, order 0.77"], "charges_e": ["Ru +0.42"], "dipole_D": 1.68, "symmetry_number": 1}, "Hdmpd": {"spin": "singlet", "reacting_bonds": ["H–C 1.10 Å, order 0.96"], "dipole_D": 0.53, "symmetry_number": 1}}, "reaction_enthalpy_at_298_K_kJ_mol": {"ωB97M-V": 141.6, "PW6B95-D3(BJ)": 134.1, "PBE0-D3(BJ)": 137.7, "r²SCAN-D4": 123.9, "range": "17.7 kJ/mol, 13% of their mean size", "signs": "agree"}, "of_which_zero_point_kJ_mol": -6.3, "reaction_entropy_at_298_K_J_mol_K": 77.5, "ωB97M-V_reaction_free_energy_at_1_bar_kJ_mol": {"100 °C": 113.6, "200 °C": 107.2, "300 °C": 101.0, "400 °C": 95.1}, "paths": [{"whole_spin": "singlet", "tries": 80, "path": "The lowest found. A lower one may exist.", "stages": [{"saddle_between": "the reactants' complex and the products' complex, by descents on the potential, whose saddle is like this one", "imaginary_mode_cm-1": "1199i", "enthalpy_over_the_free_reactants_at_298_K_kJ_mol": {"ωB97M-V": 69.8, "PW6B95-D3(BJ)": 68.7, "PBE0-D3(BJ)": 57.9, "r²SCAN-D4": 34.1, "range": "35.7 kJ/mol, 62% of their mean size", "signs": "agree"}, "of_which_zero_point_kJ_mol": -7.9, "entropy_at_298_K_J_mol_K": -171.7, "parting": ["Ru–C 2.13 Å, order 0.54; summed over that group's 5 donor atoms, 1.88", "H–O 1.27 Å, order 0.37"], "forming": ["Ru–O 2.08 Å, order 0.44", "H–C 1.32 Å, order 0.60"], "charge_on_the_first_reactants_atoms_e": 0.09, "structure_Å": "Ru 0.00 0.00 0.00; C 1.49 -0.98 1.23; H 2.45 -1.29 0.81; H 0.97 -1.76 1.77; C 1.37 0.39 1.59; C 2.55 1.33 1.48; H 3.05 1.40 2.46; H 2.24 2.35 1.19; H 3.29 0.96 0.75; C 0.12 0.96 2.07; H 0.08 2.05 2.01; C -0.99 0.36 2.68; C -1.11 -1.00 3.11; H -1.99 -1.22 3.73; H -0.20 -1.50 3.43; C -2.24 1.20 2.80; H -2.57 1.25 3.85; H -2.09 2.22 2.42; H -3.05 0.74 2.22; C 0.35 -0.91 -1.89; H -0.54 -0.86 -2.52; H 0.85 -1.89 -1.92; C 1.23 0.20 -1.74; C 2.73 0.00 -1.85; H 3.30 0.80 -1.37; H 3.02 -0.96 -1.41; H 3.01 -0.03 -2.91; C 0.75 1.50 -1.39; H 1.51 2.26 -1.20; C -0.59 1.83 -1.02; C -1.66 0.90 -1.10; H -2.57 1.17 -0.56; H -1.84 0.29 -1.98; C -0.81 3.18 -0.37; H -1.11 3.91 -1.14; H -1.63 3.13 0.37; H 0.09 3.56 0.13; C -1.06 -2.86 0.17; H 0.00 -3.17 0.23; H -1.66 -3.55 0.79; H -1.39 -2.97 -0.88; O -1.25 -1.54 0.62; H -1.31 -1.45 1.88"}], "lowest_complexes_found": [{"what": "the products' complex", "enthalpy_over_the_free_reactants_at_298_K_kJ_mol": {"ωB97M-V": 45.9, "PW6B95-D3(BJ)": 45.4, "PBE0-D3(BJ)": 48.4, "r²SCAN-D4": 24.8, "range": "23.6 kJ/mol, 57% of their mean size", "signs": "agree"}, "entropy_at_298_K_J_mol_K": -159.3, "parting": ["Ru–C 2.18 Å, order 0.71; summed over that group's 5 donor atoms, 2.17", "H–O 2.04 Å, order 0.03"], "forming": ["Ru–O 2.07 Å, order 0.64", "H–C 1.10 Å, order 0.93"], "charge_on_the_first_reactants_atoms_e": 0.29}]}], "rates": {"°C": [100, 200, 300, 400], "log10_rate_constant_cm3_per_molecule_and_s": {"ωB97M-V": [-25.7, -23.0, -21.5, -20.4], "PW6B95-D3(BJ)": [-25.1, -22.8, -21.4, -20.3], "PBE0-D3(BJ)": [-24.9, -21.7, -20.4, -19.5], "r²SCAN-D4": [-23.0, -19.5, -18.2, -17.6], "range": [2.7, 3.5, 3.3, 2.8]}, "ωB97M-V_log10_chance_per_collision": [-16.3, -13.6, -12.2, -11.1], "ωB97M-V_limited_at_300_°C_by": "a saddle", "ωB97M-V_tunnelling_factor_at_the_highest_saddle": [1.0, 1.0, 1.0, 1.0]}, "run_times": ["search over shapes, conformers and spins, with the learned potential OrbMol-v2 (37 atoms): 268 s on 16 vCPUs (AMD EPYC).", "ωB97X-D3(BJ) relaxations and vibrations, and single points in four functionals, in PySCF (37 atoms): 5,352 s on 16 vCPUs (AMD EPYC).", "search over shapes, conformers and spins, with the learned potential OrbMol-v2, 3 runs (6 to 24 atoms): 12 to 165 s each on 4 vCPUs (AMD EPYC).", "ωB97X-D3(BJ) relaxations and vibrations, and single points in four functionals, in PySCF (6 atoms): 31 s on 4 vCPUs (AMD EPYC).", "ωB97X-D3(BJ) relaxations and vibrations, and single points in four functionals, in PySCF, 2 runs (19 to 24 atoms): 554 to 6,518 s each on 8 vCPUs (AMD EPYC).", "search for a reaction's path, with the learned potential OrbMol-v2 (43 atoms): 3,404 s on 16 vCPUs (AMD EPYC).", "ωB97X-D3(BJ) saddle search and vibrations, and single points in four functionals, in PySCF (43 atoms): 10,482 s on 16 vCPUs (AMD EPYC).", "ωB97X-D3(BJ) relaxation of a complex, its vibrations, and single points in four functionals, in PySCF (43 atoms): 11,589 s on 16 vCPUs (AMD EPYC)."]}